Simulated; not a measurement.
{"material": "Pm-3m RuAl(110) on R-3m CuInO₂(01-12)", "family": "metals on semiconductors and insulators", "design": {"substrate": "CuInO2", "film": "RuAl", "fit": 1}, "method": "One abrupt interface between two stoichiometric slabs in vacuum, at 0 K, with the film strained to the substrate. Indices are on the axes of each space group's standard setting. Each crystal was relaxed beforehand in r²SCAN+rVV10 in VASP. The learned potential PET-MAD ranked its faces and endings, and with D3 chose the arrangement, and but for magnetic metals and some other magnets set the film's thinning and inner displacements and each slab's far face, which DFT holds as they are. r²SCAN+rVV10 in our DFT code (PAW, 480 eV, dipole correction) relaxed up to 6 Å on each side of the interface, and the same atoms of each slab alone, for up to three pairs of endings. The values are those of the pair with the highest work of separation less the cost of its two cuts, which is the potential's less what the bare slabs gain in DFT. Band edges are those of the unstrained bulk crystals in HSE06, plus any spin–orbit shift from r²SCAN in VASP, lined up by the atoms' potentials in each slab's middle, and followed to the interface along any field there.", "check_against_measurements": {"summary": "The barriers were compared with published measurements on 249 pairs, whatever face was measured and with a pair's two barriers related by its measured gap, and were 0.45 eV off for electrons and 0.53 for holes (root mean square), with the largest misses on wide gaps. Their differences between two substrates under one metal beat predicting none, though for electrons only narrowly without the gaps of over 5 eV, but those between two metals on one substrate didn't: they were 0.44 eV off against 0.38, though 70% of those measured at 0.2 eV or more had the right sign. The works were compared with those of 62 pairs, mostly from liquid drops on ceramics or glass and then raised by 28% (the median by which the solid metals' calculated surface energies exceed their liquids' measured surface tensions), and were 0.76 J/m² too high on average, most of all on nitrides, SiC and diamond, and their differences were worse than predicting none (1.04 against 0.54 J/m²). The dipole is unchecked. Where two metals' barriers were calculated to differ by 0.65 eV or more, the measured difference was typically a third of that, so a ranking of metals is the calculation's, and may not hold in real contacts. The 25 electron barriers that were calculated at 0.6 eV or less, with 1.5 eV or more for holes, were 0.5 eV too low on average. About a fifth of the library was added after this comparison: most of its magnets, ordered alloys and semimetals, every crystal of over 24 atoms, and those with Pr, Nd or a noble gas. Eleven electron barriers with those metals, seven of them Cr's, were then 0.77 eV off, or 0.43 without Cr on BN, which was 2.2 eV too low. Three more were stopped unfinished.", "properties": {"electron barrier": {"bar": "missed, with an error in a change of substrate of 0.63 eV, against a bar of 0.40 and 1.31 for predicting no change", "least_change_taken_as_resolved": "0.65 eV"}, "hole barrier": {"bar": "missed, with an error in a change of substrate of 0.80 eV, against a bar of 0.40 and 1.71 for predicting no change", "least_change_taken_as_resolved": "0.8 eV"}}, "failed": {"a barrier's change between two metals on one substrate": "an error of 0.44 eV, against a bar of 0.40 and 0.38 for predicting no change", "work of separation": "an error in a change of 1.04 J/m², against a bar of 0.45 and 0.54 for predicting no change"}}, "known_limit": "Against measurements of liquid metals on crystals with a gap, this method's works of separation did worse than predicting no change. They are those of ideal, clean faces, and can be many times the measured ones, above all on diamond, SiC and nitrides. Our DFT code often warns that a k-mesh, which is shifted off Γ, lacks the crystal's symmetry. For 107 bulk crystals with that warning, the HSE06 gaps were within 0.1 eV of VASP's. Its effect on the slabs is untested.", "warnings": ["Nothing tests how far the two crystals would react in time, or whether this interface could be grown. Other faces, endings or oxygen contents can give very different values."], "caution": "Some of these results are doubtful; see the notes after them.", "substrate": {"formula": "CuInO2", "space_group": "R-3m", "lattice_lengths_A": [3.299, 3.299, 17.358], "face": "(01-12)", "cells_in_the_ending": 1, "outer_planes_before_relaxing": "O, CuIn at 0.6 Å, O at 1.1 Å, O at 2.7 Å", "on_the_relaxed_bare_face": "each element's outermost atom lies at a depth of 0.0 Å for O, 0.6 Å for Cu and 0.6 Å for In", "hse06_gap_eV": 1.69, "r2scan_rvv10_gap_without_spin_orbit_coupling_eV": 0.66, "spin_orbit_coupling_included": true, "bare_ionisation_energy_eV": 5.67, "bare_electron_affinity_eV": 3.98}, "film": {"formula": "RuAl", "space_group": "Pm-3m", "lattice_lengths_A": [2.979, 2.979, 2.979], "face": "(110)", "cells_in_the_ending": 1, "outer_planes_before_relaxing": "RuAl, RuAl at 2.1 Å", "on_the_relaxed_bare_face": "each element's outermost atom lies at a depth of 0.0 Å for Ru and 0.0 Å for Al", "note": "The lattice lengths are the unstrained crystal's, and the bare levels the strained film's.", "bare_work_function_eV": 4.77}, "fit": "6 cells of RuAl(110) on 4 of CuInO₂(01-12), with [001] along [01-1-1], in 80.4 Å² and 216 atoms; the film is strained by +4.4% and +2.2% in the plane and −2.0% along its normal", "values": {"electron_barrier_eV": 0.15, "hole_barrier_eV": 1.54, "work_of_separation_J_per_m2": 1.97, "shortest_distance_across_A": 1.84, "interface_dipole_eV": 0.64}, "standard_errors": {"electron_barrier_eV": 0.2, "hole_barrier_eV": 0.2, "interface_dipole_eV": 0.2}, "definitions": {"electron_barrier_eV": "The substrate's conduction edge less the Fermi level.", "hole_barrier_eV": "The Fermi level less the substrate's valence edge.", "work_of_separation_J_per_m2": "The energy to part the interface into two relaxed slabs, with the film still strained.", "shortest_distance_across_A": "The shortest distance between an atom of the substrate and one of the film.", "interface_dipole_eV": "How far joining raises the film's levels against the substrate's, from where a common vacuum level puts them.", "standard_errors": "Rough allowances for tied endings, a field in a slab, charge in r²SCAN's bands or a semimetal's gap on the k-mesh. They aren't statistical, and leave out the method's own error."}, "search": ["the learned potential PET-MAD, with D3's dispersion, relaxed 32 placings, and has a work of separation of 2.02 J/m² for this one", "CuInO₂ ends, before relaxing and in one cell of its face, in O, CuIn at 0.6 Å, O at 1.1 Å, O at 2.7 Å", "RuAl ends, before relaxing and in one cell of its face, in RuAl, RuAl at 2.1 Å"], "other_endings": [], "bonding": "shortest distance across 1.84 Å (Al–O, the film's atom first); contacts within 1.17 times their covalent radii and 0.7 Å of both atoms' shortest: Al–O 3.7 per nm² at 1.84–1.88 Å, Ru–O 5.0 per nm² at 2.18–2.28 Å, Ru–In 6.2 per nm² at 2.60–3.30 Å, Ru–Cu 5.0 per nm² at 2.64–2.84 Å, Al–In 3.7 per nm² at 2.81–2.95 Å", "structure": {"cell_A": [[0.0, 6.091, 0.0], [-13.197, 0.0, 0.0], [0.0, 0.0, 48.0]], "symbols": "O Cu In O O Cu In O O Cu In O O Cu In O O Cu In O O Cu In O O Cu In O O Cu In O O Cu In O O Cu In O O Cu In O O Cu In O O Cu In O O Cu In O O Cu In O O Cu In O O Cu In O O Cu In O O Cu In O O Cu In O O Cu In O O Cu In O O Cu In O O Cu In O O Cu In O O Cu In O O Cu In O O Cu In O O Cu In O O Cu In O O Cu In O O Cu In O O Cu In O O Cu In O O Cu In O O Cu In O Ru Al Ru Al Ru Al Ru Al Ru Al Ru Al Ru Al Ru Al Ru Al Ru Al Ru Al Ru Al Ru Al Ru Al Ru Al Ru Al Ru Al Ru Al Ru Al Ru Al Ru Al Ru Al Ru Al Ru Al Ru Al Ru Al Ru Al Ru Al Ru Al Ru Al Ru Al Ru Al Ru Al Ru Al Ru Al Ru Al", "substrate_atoms": 144, "positions_from_the_learned_potential_A": [[-6.6, 0.64, 6.56], [-6.6, 5.0, 7.15], [-8.25, 1.77, 7.16], [-6.6, 3.21, 7.58], [-8.25, 1.6, 9.31], [-8.25, 5.95, 9.87], [-6.6, 2.92, 9.77], [-8.25, 4.2, 10.36], [-6.6, 2.47, 11.92], [-6.6, 0.73, 12.49], [-8.25, 3.78, 12.49], [-6.6, 5.08, 13.06], [-8.25, 3.36, 14.63], [-8.25, 1.62, 15.2], [-6.6, 4.67, 15.2], [-8.25, 5.98, 15.78], [-6.6, 4.26, 17.34], [-6.6, 2.52, 17.92], [-8.25, 5.56, 17.92], [-6.6, 0.78, 18.49], [-8.25, 5.15, 20.06], [-8.25, 3.41, 20.63], [-6.6, 0.37, 20.63], [-8.25, 1.67, 21.2], [-6.6, 6.04, 22.77], [-6.6, 4.3, 23.35], [-8.25, 1.26, 23.35], [-9.9, 2.57, 23.92], [-8.24, 0.83, 25.47], [-8.24, 5.19, 26.09], [-6.59, 2.18, 26.02], [-8.22, 3.45, 26.68], [-6.66, 1.6, 28.07], [-9.85, 6.0, 28.65], [-8.26, 2.84, 28.83], [-9.82, 4.26, 29.08], [-3.3, 0.64, 6.56], [-3.3, 5.0, 7.15], [-4.95, 1.77, 7.16], [-3.3, 3.21, 7.58], [-4.95, 1.6, 9.31], [-4.95, 5.95, 9.87], [-3.3, 2.92, 9.77], [-4.95, 4.2, 10.36], [-3.3, 2.47, 11.92], [-3.3, 0.73, 12.49], [-4.95, 3.78, 12.49], [-3.3, 5.08, 13.06], [-4.95, 3.36, 14.63], [-4.95, 1.62, 15.2], [-3.3, 4.67, 15.2], [-4.95, 5.98, 15.78], [-3.3, 4.26, 17.34], [-3.3, 2.52, 17.92], [-4.95, 5.56, 17.92], [-3.3, 0.78, 18.49], [-4.95, 5.15, 20.06], [-4.95, 3.41, 20.63], [-3.3, 0.37, 20.63], [-4.95, 1.67, 21.2], [-3.3, 6.04, 22.77], [-3.3, 4.3, 23.35], [-4.95, 1.26, 23.35], [-6.6, 2.57, 23.92], [-4.94, 0.82, 25.5], [-4.95, 5.19, 26.19], [-3.31, 2.2, 26.04], [-4.96, 3.44, 26.79], [-3.26, 1.6, 28.08], [-6.59, 6.02, 28.82], [-4.97, 2.61, 28.91], [-6.77, 4.38, 29.61], [-0.0, 0.64, 6.56], [-13.2, 5.0, 7.15], [-1.65, 1.77, 7.16], [-13.2, 3.21, 7.58], [-1.65, 1.6, 9.31], [-1.65, 5.95, 9.87], [-0.0, 2.92, 9.77], [-1.65, 4.2, 10.36], [-0.0, 2.47, 11.92], [-0.0, 0.73, 12.49], [-1.65, 3.78, 12.49], [-0.0, 5.08, 13.06], [-1.65, 3.36, 14.63], [-1.65, 1.62, 15.2], [-0.0, 4.67, 15.2], [-1.65, 5.98, 15.78], [-0.0, 4.26, 17.34], [-0.0, 2.52, 17.92], [-1.65, 5.56, 17.92], [-0.0, 0.78, 18.49], [-1.65, 5.15, 20.06], [-1.65, 3.41, 20.63], [-0.0, 0.37, 20.63], [-1.65, 1.67, 21.2], [-0.0, 6.04, 22.77], [-0.0, 4.3, 23.35], [-1.65, 1.26, 23.35], [-3.3, 2.57, 23.92], [-1.66, 0.84, 25.49], [-1.66, 5.2, 26.13], [-0.01, 2.18, 26.04], [-1.66, 3.47, 26.76], [-13.15, 1.7, 28.11], [-3.64, 6.06, 28.86], [-1.67, 2.8, 28.9], [-3.71, 4.4, 29.61], [-9.9, 0.64, 6.56], [-9.9, 5.0, 7.15], [-11.55, 1.77, 7.16], [-9.9, 3.21, 7.58], [-11.55, 1.6, 9.31], [-11.55, 5.95, 9.87], [-9.9, 2.92, 9.77], [-11.55, 4.2, 10.36], [-9.9, 2.47, 11.92], [-9.9, 0.73, 12.49], [-11.55, 3.78, 12.49], [-9.9, 5.08, 13.06], [-11.55, 3.36, 14.63], [-11.55, 1.62, 15.2], [-9.9, 4.67, 15.2], [-11.55, 5.98, 15.78], [-9.9, 4.26, 17.34], [-9.9, 2.52, 17.92], [-11.55, 5.56, 17.92], [-9.9, 0.78, 18.49], [-11.55, 5.15, 20.06], [-11.55, 3.41, 20.63], [-9.9, 0.37, 20.63], [-11.55, 1.67, 21.2], [-9.9, 6.04, 22.77], [-9.9, 4.3, 23.35], [-11.55, 1.26, 23.35], [-13.2, 2.57, 23.92], [-11.55, 0.85, 25.47], [-11.54, 5.21, 26.08], [-9.89, 2.18, 26.02], [-11.55, 3.47, 26.65], [-9.91, 1.62, 28.07], [-12.96, 0.07, 28.89], [-11.48, 2.94, 28.79], [-12.61, 4.57, 29.71], [-3.04, 3.57, 41.44], [-5.24, 5.09, 41.43], [-5.24, 3.57, 39.41], [-3.04, 5.09, 39.44], [-3.04, 3.57, 37.38], [-5.24, 5.09, 37.37], [-5.24, 3.57, 35.32], [-3.04, 5.09, 35.34], [-3.05, 3.58, 33.28], [-5.23, 5.14, 33.28], [-5.25, 3.73, 31.23], [-2.95, 5.02, 31.2], [-11.84, 3.57, 41.44], [-0.84, 5.09, 41.43], [-0.84, 3.57, 39.41], [-11.84, 5.09, 39.44], [-11.84, 3.57, 37.38], [-0.84, 5.09, 37.37], [-0.84, 3.57, 35.32], [-11.84, 5.08, 35.35], [-11.81, 3.58, 33.29], [-0.84, 5.1, 33.27], [-0.81, 3.58, 31.22], [-11.78, 5.12, 31.26], [-7.44, 3.57, 41.44], [-9.64, 5.09, 41.43], [-9.64, 3.57, 39.41], [-7.44, 5.09, 39.44], [-7.44, 3.57, 37.38], [-9.64, 5.09, 37.37], [-9.63, 3.57, 35.32], [-7.43, 5.09, 35.34], [-7.44, 3.58, 33.26], [-9.62, 5.1, 33.23], [-9.67, 3.58, 31.14], [-7.5, 5.08, 31.21], [-3.04, 0.53, 41.44], [-5.24, 2.05, 41.43], [-5.24, 0.52, 39.41], [-3.04, 2.05, 39.44], [-3.04, 0.52, 37.38], [-5.24, 2.05, 37.37], [-5.24, 0.54, 35.32], [-3.04, 2.05, 35.32], [-3.05, 0.49, 33.29], [-5.23, 2.07, 33.23], [-5.19, 0.59, 31.14], [-3.04, 2.03, 31.39], [-11.84, 0.53, 41.44], [-0.84, 2.05, 41.43], [-0.84, 0.52, 39.41], [-11.84, 2.05, 39.44], [-11.84, 0.52, 37.38], [-0.84, 2.05, 37.37], [-0.84, 0.53, 35.32], [-11.83, 2.05, 35.34], [-11.83, 0.5, 33.31], [-0.84, 2.06, 33.27], [-0.9, 0.54, 31.25], [-11.85, 1.98, 31.4], [-7.44, 0.53, 41.44], [-9.64, 2.05, 41.43], [-9.64, 0.52, 39.41], [-7.44, 2.05, 39.44], [-7.44, 0.52, 37.38], [-9.64, 2.05, 37.37], [-9.63, 0.52, 35.32], [-7.44, 2.05, 35.32], [-7.43, 0.49, 33.28], [-9.62, 2.03, 33.26], [-9.62, 0.55, 31.19], [-7.37, 2.0, 31.38]], "relaxed_positions_A": [[-6.6, 0.64, 6.56], [-6.6, 5.0, 7.15], [-8.25, 1.77, 7.16], [-6.6, 3.21, 7.58], [-8.25, 1.6, 9.31], [-8.25, 5.95, 9.87], [-6.6, 2.92, 9.77], [-8.25, 4.2, 10.36], [-6.6, 2.47, 11.92], [-6.6, 0.73, 12.49], [-8.25, 3.78, 12.49], [-6.6, 5.08, 13.06], [-8.25, 3.36, 14.63], [-8.25, 1.62, 15.2], [-6.6, 4.67, 15.2], [-8.25, 5.98, 15.78], [-6.6, 4.26, 17.34], [-6.6, 2.52, 17.92], [-8.25, 5.56, 17.92], [-6.6, 0.78, 18.49], [-8.25, 5.15, 20.06], [-8.25, 3.41, 20.63], [-6.6, 0.37, 20.63], [-8.25, 1.67, 21.2], [-6.6, 6.04, 22.77], [-6.6, 4.3, 23.35], [-8.25, 1.26, 23.35], [-9.9, 2.57, 23.92], [-8.24, 0.85, 25.47], [-8.23, 5.21, 26.09], [-6.58, 2.2, 26.03], [-8.21, 3.47, 26.67], [-6.68, 1.59, 28.05], [-9.83, 6.02, 28.62], [-8.25, 2.85, 28.83], [-9.81, 4.3, 29.06], [-3.3, 0.64, 6.56], [-3.3, 5.0, 7.15], [-4.95, 1.77, 7.16], [-3.3, 3.21, 7.58], [-4.95, 1.6, 9.31], [-4.95, 5.95, 9.87], [-3.3, 2.92, 9.77], [-4.95, 4.2, 10.36], [-3.3, 2.47, 11.92], [-3.3, 0.73, 12.49], [-4.95, 3.78, 12.49], [-3.3, 5.08, 13.06], [-4.95, 3.36, 14.63], [-4.95, 1.62, 15.2], [-3.3, 4.67, 15.2], [-4.95, 5.98, 15.78], [-3.3, 4.26, 17.34], [-3.3, 2.52, 17.92], [-4.95, 5.56, 17.92], [-3.3, 0.78, 18.49], [-4.95, 5.15, 20.06], [-4.95, 3.41, 20.63], [-3.3, 0.37, 20.63], [-4.95, 1.67, 21.2], [-3.3, 6.04, 22.77], [-3.3, 4.3, 23.35], [-4.95, 1.26, 23.35], [-6.6, 2.57, 23.92], [-4.94, 0.82, 25.5], [-4.94, 5.2, 26.23], [-3.3, 2.21, 26.04], [-4.95, 3.44, 26.82], [-3.24, 1.55, 28.05], [-6.56, 6.0, 28.79], [-4.96, 2.51, 28.93], [-6.81, 4.4, 29.65], [-0.0, 0.64, 6.56], [-13.2, 5.0, 7.15], [-1.65, 1.77, 7.16], [-13.2, 3.21, 7.58], [-1.65, 1.6, 9.31], [-1.65, 5.95, 9.87], [-0.0, 2.92, 9.77], [-1.65, 4.2, 10.36], [0.0, 2.47, 11.92], [0.0, 0.73, 12.49], [-1.65, 3.78, 12.49], [0.0, 5.08, 13.06], [-1.65, 3.36, 14.63], [-1.65, 1.62, 15.2], [0.0, 4.67, 15.2], [-1.65, 5.98, 15.78], [0.0, 4.26, 17.34], [0.0, 2.52, 17.92], [-1.65, 5.56, 17.92], [0.0, 0.78, 18.49], [-1.65, 5.15, 20.06], [-1.65, 3.41, 20.63], [0.0, 0.37, 20.63], [-1.65, 1.67, 21.2], [0.0, 6.04, 22.77], [0.0, 4.3, 23.35], [-1.65, 1.26, 23.35], [-3.3, 2.57, 23.92], [-1.65, 0.84, 25.49], [-1.65, 5.2, 26.14], [-0.0, 2.19, 26.04], [-1.65, 3.47, 26.77], [-13.12, 1.69, 28.11], [-3.71, 6.01, 28.79], [-1.65, 2.74, 28.9], [-3.77, 4.42, 29.66], [-9.9, 0.64, 6.56], [-9.9, 5.0, 7.15], [-11.55, 1.77, 7.16], [-9.9, 3.21, 7.58], [-11.55, 1.6, 9.31], [-11.55, 5.95, 9.87], [-9.9, 2.92, 9.77], [-11.55, 4.2, 10.36], [-9.9, 2.47, 11.92], [-9.9, 0.73, 12.49], [-11.55, 3.78, 12.49], [-9.9, 5.08, 13.06], [-11.55, 3.36, 14.63], [-11.55, 1.62, 15.2], [-9.9, 4.67, 15.2], [-11.55, 5.98, 15.78], [-9.9, 4.26, 17.34], [-9.9, 2.52, 17.92], [-11.55, 5.56, 17.92], [-9.9, 0.78, 18.49], [-11.55, 5.15, 20.06], [-11.55, 3.41, 20.63], [-9.9, 0.37, 20.63], [-11.55, 1.67, 21.2], [-9.9, 6.04, 22.77], [-9.9, 4.3, 23.35], [-11.55, 1.26, 23.35], [-13.2, 2.57, 23.92], [-11.54, 0.86, 25.48], [-11.54, 5.22, 26.08], [-9.88, 2.2, 26.02], [-11.55, 3.49, 26.66], [-9.89, 1.64, 28.06], [-12.97, 0.05, 28.9], [-11.46, 2.95, 28.81], [-12.6, 4.57, 29.73], [-3.05, 3.58, 41.47], [-5.25, 5.1, 41.46], [-5.25, 3.58, 39.44], [-3.05, 5.1, 39.47], [-3.05, 3.58, 37.42], [-5.25, 5.1, 37.4], [-5.25, 3.57, 35.33], [-3.05, 5.1, 35.37], [-3.06, 3.6, 33.29], [-5.25, 5.13, 33.28], [-5.27, 3.75, 31.19], [-2.97, 5.03, 31.22], [-11.85, 3.58, 41.47], [-0.85, 5.1, 41.46], [-0.85, 3.58, 39.44], [-11.85, 5.1, 39.47], [-11.84, 3.58, 37.42], [-0.85, 5.1, 37.4], [-0.84, 3.57, 35.34], [-11.85, 5.09, 35.37], [-11.82, 3.59, 33.31], [-0.86, 5.11, 33.3], [-0.84, 3.61, 31.22], [-11.81, 5.13, 31.3], [-7.45, 3.58, 41.47], [-9.65, 5.1, 41.46], [-9.64, 3.58, 39.44], [-7.45, 5.1, 39.47], [-7.45, 3.58, 37.42], [-9.65, 5.1, 37.4], [-9.64, 3.58, 35.34], [-7.44, 5.09, 35.37], [-7.46, 3.59, 33.29], [-9.64, 5.11, 33.25], [-9.69, 3.63, 31.13], [-7.5, 5.1, 31.25], [-3.05, 0.53, 41.47], [-5.25, 2.05, 41.46], [-5.25, 0.53, 39.44], [-3.05, 2.05, 39.47], [-3.05, 0.53, 37.42], [-5.25, 2.05, 37.4], [-5.24, 0.55, 35.33], [-3.04, 2.05, 35.34], [-3.06, 0.49, 33.3], [-5.25, 2.08, 33.22], [-5.21, 0.56, 31.11], [-3.04, 2.04, 31.4], [-11.85, 0.53, 41.47], [-0.85, 2.05, 41.46], [-0.85, 0.53, 39.44], [-11.85, 2.05, 39.47], [-11.84, 0.53, 37.42], [-0.85, 2.05, 37.4], [-0.85, 0.53, 35.35], [-11.84, 2.05, 35.36], [-11.85, 0.5, 33.34], [-0.86, 2.06, 33.28], [-0.92, 0.52, 31.23], [-11.87, 1.98, 31.41], [-7.45, 0.53, 41.47], [-9.65, 2.05, 41.46], [-9.64, 0.53, 39.44], [-7.45, 2.05, 39.47], [-7.45, 0.53, 37.42], [-9.65, 2.05, 37.4], [-9.64, 0.52, 35.34], [-7.46, 2.05, 35.34], [-7.43, 0.5, 33.31], [-9.64, 2.03, 33.26], [-9.62, 0.53, 31.19], [-7.39, 2.01, 31.4]], "largest_force_eV_per_A": 0.04}, "notes_on_the_results": {"warnings": ["The Fermi level has reached r²SCAN's own conduction band, whose carriers hold it back, so the barriers are less sure. The edges are read just behind the relaxed atoms."]}, "run_times": ["structure search with the learned potential PET-MAD and D3 (216 atoms): 489 s on 16 vCPUs (AMD EPYC).", "r²SCAN+rVV10 potentials and edges of a bulk crystal in our DFT code (4 atoms): 5 s on 16 vCPUs (AMD EPYC).", "HSE06 band edges of a bulk crystal in our DFT code (4 atoms): 9 s on 16 vCPUs (AMD EPYC).", "r²SCAN+rVV10 relaxation of a slab in our DFT code, 3 runs (72 to 216 atoms): 62 to 1,399 s each on 16 vCPUs (AMD EPYC).", "r²SCAN+rVV10 single point of a slab in our DFT code, 2 runs (144 to 216 atoms): 209 to 1,032 s each on 60 vCPUs (Intel Xeon).", "r²SCAN+rVV10 single point of a slab in our DFT code (72 atoms): 86 s on 16 vCPUs (AMD EPYC)."]}